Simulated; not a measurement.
{"material": "I4/mmm SrO₂(001) on P6₃mc CdBr₂(0001) [4H polytype]", "family": "junctions of semiconductors and insulators", "design": {"substrate": "CdBr2", "film": "SrO2", "fit": 1}, "method": "One abrupt interface between two stoichiometric slabs in vacuum, at 0 K, with the film strained to the substrate. Indices are on the axes of each space group's standard setting. Each crystal was relaxed beforehand in r²SCAN+rVV10 in VASP. The learned potential PET-MAD ranked its faces and endings, and with D3 chose the arrangement, and but for magnetic metals and some other magnets set the film's thinning and inner displacements and each slab's far face, which DFT holds as they are. r²SCAN+rVV10 in our DFT code (PAW, 480 eV, dipole correction) relaxed up to 6 Å on each side of the interface, and the same atoms of each slab alone, for up to three pairs of endings. The values are those of the pair with the highest work of separation less the cost of its two cuts, which is the potential's less what the bare slabs gain in DFT. Band edges are those of the unstrained bulk crystals in HSE06, plus any spin–orbit shift from r²SCAN in VASP, lined up by the atoms' potentials in each slab's middle, and followed to the interface along any field there.", "check_against_measurements": {"summary": "The valence offsets were compared with published measurements on 103 pairs, whatever face was measured, and the conduction offsets on 40, many of them derived from measured gaps. They were 0.91 and 0.93 eV off (root mean square). Half of the valence offsets were within 0.38 eV, but 19 missed by over 1 eV, and the worst by 3.9 eV. Sorted afterwards, those with a face that is said to be made neutral by a partly filled plane, or with a warning of a field, did no better than predicting no change, and those with a gap of over 6 eV were about 1.2 eV off. The work and the dipole are unchecked. About a fifth of the library was added after this comparison: most of its magnets, ordered alloys and semimetals, every crystal of over 24 atoms, and those with Pr, Nd or a noble gas.", "properties": {"valence offset": {"bar": "missed, with a mean error in a change of 0.92 eV, against a bar of 0.35 and 1.76 for predicting no change", "least_change_taken_as_resolved": "0.95 eV"}, "conduction offset": {"bar": "missed, with a mean error in a change of 0.70 eV, against a bar of 0.35 and 1.42 for predicting no change", "least_change_taken_as_resolved": "0.95 eV"}}}, "known_limit": "Our DFT code often warns that a k-mesh, which is shifted off Γ, lacks the crystal's symmetry. For 107 bulk crystals with that warning, the HSE06 gaps were within 0.1 eV of VASP's. Its effect on the slabs is untested.", "warnings": ["Nothing tests how far the two crystals would react in time, or whether this interface could be grown. Other faces, endings or oxygen contents can give very different values."], "substrate": {"formula": "CdBr2", "space_group": "P6_3mc", "lattice_lengths_A": [3.99, 3.99, 12.612], "face": "(0001)", "cells_in_the_ending": 1, "outer_planes_before_relaxing": "Br, Cd at 1.6 Å", "on_the_relaxed_bare_face": "each element's outermost atom lies at a depth of 0.0 Å for Br and 1.6 Å for Cd", "hse06_gap_eV": 3.89, "r2scan_rvv10_gap_without_spin_orbit_coupling_eV": 3.42, "spin_orbit_coupling_included": true, "bare_ionisation_energy_eV": 7.82, "bare_electron_affinity_eV": 3.94}, "film": {"formula": "SrO2", "space_group": "I4/mmm", "lattice_lengths_A": [3.532, 3.532, 6.64], "face": "(001)", "cells_in_the_ending": 1, "outer_planes_before_relaxing": "O, Sr at 0.7 Å, O at 1.5 Å", "on_the_relaxed_bare_face": "each element's outermost atom lies at a depth of 0.0 Å for O and 0.8 Å for Sr", "note": "The lattice lengths are the unstrained crystal's, and the bare levels the strained film's.", "hse06_gap_eV": 4.7, "r2scan_rvv10_gap_without_spin_orbit_coupling_eV": 3.46, "spin_orbit_coupling_included": true, "bare_ionisation_energy_eV": 5.95, "bare_electron_affinity_eV": 1.24}, "fit": "8 cells of SrO₂(001) on 7 of CdBr₂(0001), with [010] along [1-100], in 96.5 Å² and 228 atoms; the film is strained by −1.1% and −2.2% in the plane and +1.2% along its normal", "values": {"valence_offset_eV": 1.82, "conduction_offset_eV": 2.64, "work_of_separation_J_per_m2": 0.3, "shortest_distance_across_A": 3.17, "interface_dipole_eV": -0.06, "alignment": "staggered (type II), with the lower conduction edge in CdBr₂ and the higher valence edge in SrO₂"}, "standard_errors": {}, "definitions": {"valence_offset_eV": "The film's valence edge less the substrate's.", "conduction_offset_eV": "The film's conduction edge less the substrate's.", "work_of_separation_J_per_m2": "The energy to part the interface into two relaxed slabs, with the film still strained.", "shortest_distance_across_A": "The shortest distance between an atom of the substrate and one of the film.", "interface_dipole_eV": "How far joining raises the film's levels against the substrate's, from where a common vacuum level puts them."}, "search": ["the learned potential PET-MAD, with D3's dispersion, relaxed 32 placings, and has a work of separation of 0.35 J/m² for this one", "CdBr₂ ends, before relaxing and in one cell of its face, in Br, Cd at 1.6 Å", "SrO₂ ends, before relaxing and in one cell of its face, in O, Sr at 0.7 Å, O at 1.5 Å", "this CdBr₂ is the 4H polytype, with four planes of anions to a repeat"], "other_endings": [], "bonding": "shortest distance across 3.17 Å (O–Br, the film's atom first); contacts within 1.17 times their covalent radii and 0.7 Å of both atoms' shortest: Sr–Br 5.2 per nm² at 3.46–3.68 Å", "structure": {"cell_A": [[0.0, 6.911, 0.0], [-13.965, -3.455, 0.0], [0.0, 0.0, 57.6]], "symbols": "Br Cd Br Br Cd Br Br Cd Br Br Cd Br Br Cd Br Br Cd Br Br Cd Br Br Cd Br Br Cd Br Br Cd Br Br Cd Br Br Cd Br Br Cd Br Br Cd Br Br Cd Br Br Cd Br Br Cd Br Br Cd Br Br Cd Br Br Cd Br Br Cd Br Br Cd Br Br Cd Br Br Cd Br Br Cd Br Br Cd Br Br Cd Br Br Cd Br O Sr O O Sr O O Sr O O Sr O O Sr O O Sr O O Sr O O Sr O O Sr O O Sr O O Sr O O Sr O O Sr O O Sr O O Sr O O Sr O O Sr O O Sr O O Sr O O Sr O O Sr O O Sr O O Sr O O Sr O O Sr O O Sr O O Sr O O Sr O O Sr O O Sr O O Sr O O Sr O O Sr O O Sr O O Sr O O Sr O O Sr O O Sr O O Sr O O Sr O O Sr O O Sr O O Sr O O Sr O O Sr O O Sr O O Sr O O Sr O", "substrate_atoms": 84, "positions_from_the_learned_potential_A": [[-11.97, 2.3, 7.3], [-9.97, 1.15, 8.86], [-11.97, -0.0, 10.42], [-9.97, 1.15, 13.56], [-11.97, 2.3, 15.13], [-11.97, 0.0, 16.7], [-11.97, 2.3, 19.87], [-9.97, 1.15, 21.44], [-11.97, 0.0, 23.01], [-9.97, 1.17, 26.13], [-11.97, 2.33, 27.67], [-11.95, 0.03, 29.22], [-7.98, 2.3, 7.3], [-5.98, 1.15, 8.86], [-7.98, -0.0, 10.42], [-5.98, 1.15, 13.56], [-7.98, 2.3, 15.13], [-7.98, 0.0, 16.7], [-7.98, 2.3, 19.87], [-5.98, 1.15, 21.44], [-7.98, 0.0, 23.01], [-5.98, 1.16, 26.13], [-7.99, 2.32, 27.66], [-7.95, 0.03, 29.24], [-9.97, -1.16, 7.3], [-7.98, 4.6, 8.86], [-9.97, 3.45, 10.42], [-7.98, 4.61, 13.56], [-9.97, -1.15, 15.13], [-9.97, 3.46, 16.7], [-9.97, -1.15, 19.87], [-7.98, 4.61, 21.44], [-9.97, 3.46, 23.01], [-8.0, 4.63, 26.13], [-9.98, -1.13, 27.66], [-10.0, 3.49, 29.24], [-3.99, 2.3, 7.3], [-1.99, 1.15, 8.86], [-3.99, -0.0, 10.42], [-2.0, 1.15, 13.56], [-3.99, 2.3, 15.13], [-3.99, 0.0, 16.7], [-3.99, 2.3, 19.87], [-2.0, 1.15, 21.44], [-3.99, 0.0, 23.01], [-2.0, 1.16, 26.13], [-4.0, 2.32, 27.65], [-3.98, 0.03, 29.25], [-5.98, -1.16, 7.3], [-3.99, 4.6, 8.86], [-5.98, 3.45, 10.42], [-3.99, 4.61, 13.56], [-5.98, -1.15, 15.13], [-5.98, 3.46, 16.7], [-5.98, -1.15, 19.87], [-3.99, 4.61, 21.44], [-5.98, 3.46, 23.01], [-4.0, 4.63, 26.14], [-6.0, -1.13, 27.67], [-6.02, 3.48, 29.23], [-13.96, -1.16, 7.3], [-11.97, -2.31, 8.86], [-13.96, 3.45, 10.42], [-11.97, -2.3, 13.56], [-0.0, 2.3, 15.13], [0.0, 0.0, 16.7], [-0.0, 2.3, 19.87], [-11.97, -2.3, 21.44], [0.0, 0.0, 23.01], [-11.99, -2.29, 26.13], [-0.01, 2.32, 27.66], [-0.01, 0.04, 29.25], [-1.99, 5.75, 7.3], [-13.96, 1.15, 8.86], [-2.0, 3.45, 10.42], [-13.96, 1.15, 13.56], [-2.0, 5.76, 15.13], [-2.0, 3.46, 16.7], [-2.0, 5.76, 19.87], [-13.96, 1.15, 21.44], [-2.0, 3.46, 23.01], [-0.0, 4.63, 26.15], [-2.0, 5.78, 27.68], [-2.01, 3.48, 29.22], [-3.69, 3.53, 50.3], [-1.95, 1.8, 49.51], [-3.69, 3.53, 48.79], [-1.95, 1.82, 46.92], [-0.2, 0.08, 46.17], [-1.95, 1.81, 45.43], [-0.2, 0.08, 43.57], [-1.95, 1.81, 42.82], [-0.2, 0.08, 42.07], [-1.95, 1.81, 40.21], [-0.2, 0.08, 39.46], [-1.95, 1.81, 38.71], [-0.2, 0.08, 36.85], [-1.95, 1.81, 36.08], [-0.2, 0.09, 35.35], [-1.94, 1.79, 33.49], [-0.2, 0.07, 32.71], [-1.94, 1.81, 31.99], [-3.69, 0.08, 50.3], [-1.95, 5.26, 49.51], [-3.69, 0.08, 48.79], [-1.95, 5.27, 46.92], [-0.2, 3.54, 46.17], [-1.95, 5.27, 45.43], [-0.2, 3.54, 43.57], [-1.95, 5.27, 42.82], [-0.2, 3.54, 42.07], [-1.95, 5.27, 40.21], [-0.2, 3.54, 39.46], [-1.95, 5.27, 38.71], [-0.2, 3.54, 36.85], [-1.95, 5.27, 36.08], [-0.2, 3.54, 35.36], [-1.94, 5.27, 33.48], [-0.2, 3.53, 32.76], [-1.95, 5.24, 31.98], [-7.18, 3.53, 50.3], [-5.44, 1.8, 49.51], [-7.18, 3.53, 48.79], [-5.44, 1.82, 46.92], [-3.69, 0.08, 46.17], [-5.44, 1.81, 45.43], [-3.69, 0.08, 43.57], [-5.44, 1.81, 42.82], [-3.69, 0.08, 42.07], [-5.44, 1.81, 40.21], [-3.69, 0.08, 39.46], [-5.44, 1.81, 38.71], [-3.69, 0.08, 36.85], [-5.44, 1.81, 36.08], [-3.7, 0.09, 35.35], [-5.44, 1.79, 33.48], [-3.69, 0.07, 32.71], [-5.43, 1.81, 31.98], [-7.18, 0.08, 50.3], [-5.44, 5.26, 49.51], [-7.18, 0.08, 48.79], [-5.44, 5.27, 46.92], [-3.69, 3.54, 46.17], [-5.44, 5.27, 45.43], [-3.69, 3.54, 43.57], [-5.44, 5.27, 42.82], [-3.69, 3.54, 42.07], [-5.44, 5.27, 40.21], [-3.69, 3.54, 39.46], [-5.44, 5.27, 38.71], [-3.69, 3.54, 36.85], [-5.44, 5.27, 36.08], [-3.7, 3.54, 35.36], [-5.44, 5.27, 33.48], [-3.69, 3.53, 32.76], [-5.44, 5.25, 31.98], [-10.67, 3.53, 50.3], [-8.93, 1.8, 49.51], [-10.67, 3.53, 48.79], [-8.93, 1.82, 46.92], [-7.18, 0.08, 46.17], [-8.93, 1.81, 45.43], [-7.18, 0.08, 43.57], [-8.93, 1.81, 42.82], [-7.18, 0.08, 42.07], [-8.93, 1.81, 40.21], [-7.18, 0.08, 39.46], [-8.93, 1.81, 38.71], [-7.18, 0.08, 36.85], [-8.93, 1.81, 36.08], [-7.19, 0.09, 35.35], [-8.92, 1.8, 33.48], [-7.18, 0.07, 32.71], [-8.93, 1.8, 31.98], [-10.67, 0.08, 50.3], [-8.93, -1.65, 49.51], [-10.67, 0.08, 48.79], [-8.93, -1.64, 46.92], [-7.18, 3.54, 46.17], [-8.93, -1.64, 45.43], [-7.18, 3.54, 43.57], [-8.93, -1.64, 42.82], [-7.18, 3.54, 42.07], [-8.93, -1.64, 40.21], [-7.18, 3.54, 39.46], [-8.93, -1.64, 38.71], [-7.18, 3.54, 36.85], [-8.93, -1.65, 36.08], [-7.18, 3.54, 35.35], [-8.93, -1.65, 33.48], [-7.18, 3.53, 32.73], [-8.93, -1.65, 31.98], [-0.2, 0.08, 50.3], [-12.42, 1.8, 49.51], [-0.2, 0.08, 48.79], [-12.42, 1.82, 46.92], [-10.68, 0.08, 46.17], [-12.42, 1.81, 45.43], [-10.67, 0.08, 43.57], [-12.42, 1.81, 42.82], [-10.67, 0.08, 42.07], [-12.42, 1.81, 40.21], [-10.67, 0.08, 39.46], [-12.42, 1.81, 38.71], [-10.67, 0.08, 36.85], [-12.42, 1.81, 36.08], [-10.68, 0.09, 35.35], [-12.41, 1.81, 33.48], [-10.68, 0.07, 32.74], [-12.42, 1.79, 31.98], [-0.2, 3.53, 50.3], [-12.42, -1.65, 49.51], [-0.2, 3.53, 48.79], [-12.42, -1.64, 46.92], [-10.68, 3.54, 46.17], [-12.42, -1.64, 45.43], [-10.67, 3.54, 43.57], [-12.42, -1.64, 42.82], [-10.67, 3.54, 42.07], [-12.42, -1.64, 40.21], [-10.67, 3.54, 39.46], [-12.42, -1.64, 38.71], [-10.67, 3.54, 36.85], [-12.42, -1.65, 36.08], [-10.68, 3.54, 35.35], [-12.42, -1.66, 33.49], [-10.67, 3.53, 32.71], [-12.42, -1.64, 31.99]], "relaxed_positions_A": [[-11.97, 2.3, 7.3], [-9.97, 1.15, 8.86], [-11.97, -0.0, 10.42], [-9.97, 1.15, 13.56], [-11.97, 2.3, 15.13], [-11.97, 0.0, 16.7], [-11.97, 2.3, 19.87], [-9.97, 1.15, 21.44], [-11.97, 0.0, 23.01], [-9.96, 1.17, 26.16], [-11.97, 2.33, 27.73], [-11.96, 0.03, 29.27], [-7.98, 2.3, 7.3], [-5.98, 1.15, 8.86], [-7.98, -0.0, 10.42], [-5.98, 1.15, 13.56], [-7.98, 2.3, 15.13], [-7.98, 0.0, 16.7], [-7.98, 2.3, 19.87], [-5.98, 1.15, 21.44], [-7.98, 0.0, 23.01], [-5.98, 1.17, 26.15], [-7.98, 2.33, 27.72], [-7.96, 0.03, 29.28], [-9.97, -1.16, 7.3], [-7.98, 4.6, 8.86], [-9.97, 3.45, 10.42], [-7.98, 4.61, 13.56], [-9.97, -1.15, 15.13], [-9.97, 3.46, 16.7], [-9.97, -1.15, 19.87], [-7.98, 4.61, 21.44], [-9.97, 3.46, 23.01], [-8.0, 4.63, 26.16], [-9.98, -1.13, 27.72], [-9.99, 3.49, 29.28], [-3.99, 2.3, 7.3], [-1.99, 1.15, 8.86], [-3.99, -0.0, 10.42], [-2.0, 1.15, 13.56], [-3.99, 2.3, 15.13], [-3.99, 0.0, 16.7], [-3.99, 2.3, 19.87], [-2.0, 1.15, 21.44], [-3.99, 0.0, 23.01], [-2.0, 1.16, 26.15], [-3.99, 2.33, 27.71], [-3.98, 0.04, 29.29], [-5.98, -1.16, 7.3], [-3.99, 4.6, 8.86], [-5.98, 3.45, 10.42], [-3.99, 4.61, 13.56], [-5.98, -1.15, 15.13], [-5.98, 3.46, 16.7], [-5.98, -1.15, 19.87], [-3.99, 4.61, 21.44], [-5.98, 3.46, 23.01], [-4.0, 4.63, 26.16], [-5.99, -1.13, 27.73], [-6.0, 3.49, 29.27], [-13.96, -1.16, 7.3], [-11.97, -2.31, 8.86], [-13.96, 3.45, 10.42], [-11.97, -2.3, 13.56], [0.0, 2.3, 15.13], [0.0, 0.0, 16.7], [0.0, 2.3, 19.87], [-11.97, -2.3, 21.44], [0.0, 0.0, 23.01], [-11.98, -2.29, 26.15], [-0.0, 2.32, 27.71], [-0.01, 0.04, 29.29], [-1.99, 5.75, 7.3], [-13.96, 1.15, 8.86], [-2.0, 3.45, 10.42], [-13.96, 1.15, 13.56], [-2.0, 5.76, 15.13], [-2.0, 3.46, 16.7], [-2.0, 5.76, 19.87], [-13.96, 1.15, 21.44], [-2.0, 3.46, 23.01], [0.0, 4.63, 26.16], [-2.0, 5.78, 27.73], [-2.0, 3.48, 29.26], [-3.69, 3.52, 50.26], [-1.95, 1.8, 49.46], [-3.69, 3.52, 48.75], [-1.95, 1.81, 46.88], [-0.2, 0.08, 46.12], [-1.95, 1.8, 45.38], [-0.2, 0.08, 43.52], [-1.95, 1.8, 42.77], [-0.2, 0.08, 42.02], [-1.95, 1.8, 40.16], [-0.2, 0.08, 39.41], [-1.95, 1.8, 38.66], [-0.2, 0.08, 36.8], [-1.95, 1.8, 36.06], [-0.2, 0.08, 35.31], [-1.95, 1.79, 33.46], [-0.2, 0.07, 32.74], [-1.95, 1.81, 31.96], [-3.69, 0.07, 50.26], [-1.95, 5.25, 49.46], [-3.69, 0.07, 48.75], [-1.95, 5.26, 46.88], [-0.2, 3.53, 46.12], [-1.95, 5.26, 45.38], [-0.2, 3.53, 43.52], [-1.95, 5.26, 42.77], [-0.2, 3.53, 42.02], [-1.95, 5.26, 40.16], [-0.2, 3.53, 39.41], [-1.95, 5.26, 38.66], [-0.2, 3.53, 36.8], [-1.95, 5.26, 36.06], [-0.2, 3.53, 35.31], [-1.95, 5.27, 33.46], [-0.2, 3.53, 32.77], [-1.95, 5.25, 31.95], [-7.18, 3.52, 50.26], [-5.44, 1.8, 49.46], [-7.19, 3.52, 48.75], [-5.44, 1.81, 46.88], [-3.7, 0.08, 46.12], [-5.44, 1.8, 45.38], [-3.69, 0.08, 43.52], [-5.44, 1.8, 42.77], [-3.69, 0.08, 42.02], [-5.44, 1.8, 40.16], [-3.69, 0.08, 39.41], [-5.44, 1.8, 38.66], [-3.69, 0.08, 36.8], [-5.44, 1.8, 36.06], [-3.69, 0.08, 35.31], [-5.44, 1.8, 33.46], [-3.69, 0.07, 32.74], [-5.44, 1.81, 31.95], [-7.18, 0.07, 50.26], [-5.44, 5.25, 49.46], [-7.19, 0.07, 48.75], [-5.44, 5.26, 46.88], [-3.7, 3.53, 46.12], [-5.44, 5.26, 45.38], [-3.69, 3.53, 43.52], [-5.44, 5.26, 42.77], [-3.69, 3.53, 42.02], [-5.44, 5.26, 40.16], [-3.69, 3.53, 39.41], [-5.44, 5.26, 38.66], [-3.69, 3.53, 36.8], [-5.44, 5.26, 36.06], [-3.69, 3.53, 35.31], [-5.44, 5.26, 33.45], [-3.69, 3.53, 32.76], [-5.44, 5.25, 31.95], [-10.68, 3.52, 50.26], [-8.93, 1.8, 49.46], [-10.68, 3.52, 48.75], [-8.93, 1.81, 46.88], [-7.19, 0.08, 46.12], [-8.93, 1.8, 45.38], [-7.18, 0.08, 43.52], [-8.93, 1.8, 42.77], [-7.18, 0.08, 42.02], [-8.93, 1.8, 40.16], [-7.18, 0.08, 39.41], [-8.93, 1.8, 38.66], [-7.18, 0.08, 36.8], [-8.93, 1.8, 36.06], [-7.19, 0.08, 35.31], [-8.93, 1.8, 33.45], [-7.19, 0.07, 32.75], [-8.93, 1.8, 31.95], [-10.68, 0.07, 50.26], [-8.93, -1.66, 49.46], [-10.68, 0.07, 48.75], [-8.93, -1.65, 46.88], [-7.19, 3.53, 46.12], [-8.93, -1.65, 45.38], [-7.18, 3.53, 43.52], [-8.93, -1.65, 42.77], [-7.18, 3.53, 42.02], [-8.93, -1.65, 40.16], [-7.18, 3.53, 39.41], [-8.93, -1.65, 38.66], [-7.18, 3.53, 36.8], [-8.93, -1.65, 36.06], [-7.18, 3.53, 35.31], [-8.93, -1.65, 33.45], [-7.18, 3.53, 32.75], [-8.93, -1.65, 31.95], [-0.2, 0.07, 50.26], [-12.42, 1.8, 49.46], [-0.2, 0.07, 48.75], [-12.43, 1.81, 46.88], [-10.68, 0.08, 46.12], [-12.42, 1.8, 45.38], [-10.68, 0.08, 43.52], [-12.42, 1.8, 42.77], [-10.68, 0.08, 42.02], [-12.42, 1.8, 40.16], [-10.68, 0.08, 39.41], [-12.42, 1.8, 38.66], [-10.68, 0.08, 36.8], [-12.42, 1.8, 36.06], [-10.68, 0.08, 35.31], [-12.42, 1.81, 33.45], [-10.68, 0.07, 32.76], [-12.42, 1.8, 31.95], [-0.2, 3.52, 50.26], [-12.42, -1.66, 49.46], [-0.2, 3.52, 48.75], [-12.43, -1.65, 46.88], [-10.68, 3.53, 46.12], [-12.42, -1.65, 45.38], [-10.68, 3.53, 43.52], [-12.42, -1.65, 42.77], [-10.68, 3.53, 42.02], [-12.42, -1.65, 40.16], [-10.68, 3.53, 39.41], [-12.42, -1.65, 38.66], [-10.68, 3.53, 36.8], [-12.42, -1.65, 36.06], [-10.67, 3.53, 35.31], [-12.42, -1.66, 33.46], [-10.67, 3.53, 32.74], [-12.42, -1.65, 31.95]], "largest_force_eV_per_A": 0.054}, "run_times": ["structure search with the learned potential PET-MAD and D3 (228 atoms): 511 s on 16 vCPUs (AMD EPYC).", "r²SCAN+rVV10 potentials and edges of a bulk crystal in our DFT code, 2 runs (3 to 6 atoms): 5 to 7 s each on 16 vCPUs (AMD EPYC, Intel Xeon).", "HSE06 band edges of a bulk crystal in our DFT code, 2 runs (3 to 6 atoms): 8 to 9 s each on 16 vCPUs (AMD EPYC, Intel Xeon).", "r²SCAN+rVV10 relaxation of a slab in our DFT code, 4 runs (84 to 228 atoms): 38 to 5,116 s each on 16 vCPUs (AMD EPYC, Intel Xeon).", "r²SCAN+rVV10 single point of a slab in our DFT code, 3 runs (84 to 228 atoms): 77 to 1,604 s each on 16 vCPUs (AMD EPYC, Intel Xeon)."]}